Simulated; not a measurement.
{"material": "Pnma SnS(100) on P2₁/c As₂Se₃(010)", "family": "junctions of semiconductors and insulators", "design": {"substrate": "As2Se3", "film": "SnS", "fit": 1}, "method": "One abrupt interface between two stoichiometric slabs in vacuum, at 0 K, with the film strained to the substrate. Indices are on the axes of each space group's standard setting. Each crystal was relaxed beforehand in r²SCAN+rVV10 in VASP. The learned potential PET-MAD ranked its faces and endings, and with D3 chose the arrangement, and but for magnetic metals and some other magnets set the film's thinning and inner displacements and each slab's far face, which DFT holds as they are. r²SCAN+rVV10 in our DFT code (PAW, 480 eV, dipole correction) relaxed up to 6 Å on each side of the interface, and the same atoms of each slab alone, for up to three pairs of endings. The values are those of the pair with the highest work of separation less the cost of its two cuts, which is the potential's. Band edges are those of the unstrained bulk crystals in HSE06, plus any spin–orbit shift, lined up by the atoms' potentials in each slab's middle, and followed to the interface along any field there. The spin–orbit shifts of As₂Se₃ and SnS are from r²SCAN in VASP.", "check_against_measurements": {"summary": "The valence offsets were compared with published measurements on 103 pairs, whatever face was measured, and the conduction offsets on 40, many of them derived from measured gaps. They were 0.91 and 0.93 eV off (root mean square). Half of the valence offsets were within 0.38 eV, but 19 missed by over 1 eV, and the worst by 3.9 eV. Sorted afterwards, those with a face that is said to be made neutral by a partly filled plane, or with a warning of a field, did no better than predicting no change, and those with a gap of over 6 eV were about 1.2 eV off. The work and the dipole are unchecked. About a fifth of the library was added after this comparison: most of its magnets, ordered alloys and semimetals, every crystal of over 24 atoms, and those with Pr, Nd or a noble gas.", "properties": {"valence offset": {"bar": "missed, with a mean error in a change of 0.92 eV, against a bar of 0.35 and 1.76 for predicting no change", "least_change_taken_as_resolved": "0.95 eV"}, "conduction offset": {"bar": "missed, with a mean error in a change of 0.70 eV, against a bar of 0.35 and 1.42 for predicting no change", "least_change_taken_as_resolved": "0.95 eV"}}}, "warnings": ["Nothing tests how far the two crystals would react in time, or whether this interface could be grown. Other faces, endings or oxygen contents can give very different values."], "caution": "Some of these results are doubtful; see the notes after them.", "substrate": {"formula": "As2Se3", "space_group": "P2_1/c", "lattice_lengths_A": [4.306, 9.982, 12.828], "face": "(010)", "cells_in_the_ending": 1, "outer_planes_before_relaxing": "Se₂, As₂Se at 1.0 Å, As₂Se at 2.2 Å, Se₂ at 3.0 Å", "on_the_relaxed_bare_face": "each element's outermost atom lies at a depth of 0.0 Å for Se and 0.8 Å for As", "hse06_gap_eV": 1.95, "r2scan_rvv10_gap_without_spin_orbit_coupling_eV": 1.47, "spin_orbit_coupling_included": true, "bare_ionisation_energy_eV": 5.66, "bare_electron_affinity_eV": 3.71}, "film": {"formula": "SnS", "space_group": "Pnma", "lattice_lengths_A": [11.164, 3.962, 4.426], "face": "(100)", "cells_in_the_ending": 1, "outer_planes_before_relaxing": "Sn, S at 0.3 Å, S at 2.6 Å, Sn at 2.9 Å", "on_the_relaxed_bare_face": "each element's outermost atom lies at a depth of 0.0 Å for Sn and 0.4 Å for S", "note": "The lattice lengths are the unstrained crystal's, and the bare levels the strained film's.", "hse06_gap_eV": 1.13, "r2scan_rvv10_gap_without_spin_orbit_coupling_eV": 1.05, "spin_orbit_coupling_included": true, "bare_ionisation_energy_eV": 4.67, "bare_electron_affinity_eV": 3.54}, "fit": "3 cells of SnS(100) on 1 of As₂Se₃(010), with [001] along [100], in 52.2 Å² and 98 atoms; the film is strained by +2.0% and −2.8% in the plane and +0.6% along its normal", "values": {"valence_offset_eV": 0.93, "conduction_offset_eV": 0.11, "work_of_separation_J_per_m2": 0.35, "shortest_distance_across_A": 3.32, "interface_dipole_eV": -0.06, "alignment": "between types I and II, as the two conduction edges are nearly level"}, "standard_errors": {}, "definitions": {"valence_offset_eV": "The film's valence edge less the substrate's.", "conduction_offset_eV": "The film's conduction edge less the substrate's.", "work_of_separation_J_per_m2": "The energy to part the interface into two relaxed slabs, with the film still strained.", "shortest_distance_across_A": "The shortest distance between an atom of the substrate and one of the film.", "interface_dipole_eV": "How far joining raises the film's levels against the substrate's, from where a common vacuum level puts them."}, "search": ["the learned potential PET-MAD, with D3's dispersion, relaxed 32 placings, and has a work of separation of 0.35 J/m² for this one", "As₂Se₃ ends, before relaxing and in one cell of its face, in Se₂, As₂Se at 1.0 Å, As₂Se at 2.2 Å, Se₂ at 3.0 Å", "SnS ends, before relaxing and in one cell of its face, in Sn, S at 0.3 Å, S at 2.6 Å, Sn at 2.9 Å"], "other_endings": [], "bonding": "shortest distance across 3.32 Å (S–Se, the film's atom first); contacts within 1.17 times their covalent radii and 0.7 Å of both atoms' shortest: none", "structure": {"cell_A": [[4.306, 0.0, 0.0], [-0.109, 12.122, 0.0], [0.0, 0.0, 60.48]], "symbols": "Se Se As As Se Se As As Se Se Se Se As As Se Se As As Se Se Se Se As As Se Se As As Se Se Se Se As As Se Se As As Se Se Se Se As As Se Se As As Se Se Sn S S Sn Sn S S Sn Sn S S Sn Sn S S Sn Sn S S Sn Sn S S Sn Sn S S Sn Sn S S Sn Sn S S Sn Sn S S Sn Sn S S Sn Sn S S Sn", "substrate_atoms": 50, "positions_from_the_learned_potential_A": [[2.31, 10.37, 7.5], [2.38, 4.96, 7.65], [3.85, 12.05, 8.35], [3.94, 3.3, 8.49], [0.33, 7.64, 8.55], [2.53, 1.57, 9.49], [1.75, 9.35, 9.58], [1.75, 6.02, 9.7], [0.17, 11.0, 10.4], [0.22, 4.33, 10.58], [4.12, 7.92, 12.48], [4.18, 1.18, 12.77], [2.62, 6.2, 13.33], [2.61, 2.86, 13.55], [1.81, 10.65, 13.59], [4.01, 4.59, 14.55], [0.4, 8.92, 14.6], [0.52, 0.13, 14.82], [1.97, 7.25, 15.38], [2.02, 1.86, 15.67], [2.17, 10.26, 17.47], [2.23, 4.88, 17.76], [3.68, 11.99, 18.32], [3.8, 3.2, 18.54], [0.18, 7.53, 18.58], [2.39, 1.47, 19.55], [1.59, 9.26, 19.59], [1.58, 5.93, 19.81], [0.02, 10.94, 20.37], [0.07, 4.2, 20.66], [4.12, 7.92, 22.46], [4.18, 1.18, 22.75], [2.62, 6.2, 23.31], [2.61, 2.86, 23.53], [1.81, 10.65, 23.58], [4.01, 4.59, 24.54], [0.4, 8.92, 24.58], [0.52, 0.13, 24.8], [1.97, 7.25, 25.36], [2.02, 1.86, 25.65], [2.33, 10.33, 27.57], [2.4, 4.96, 27.7], [3.84, 12.06, 28.38], [3.94, 3.26, 28.45], [0.32, 7.63, 28.71], [2.54, 1.56, 29.53], [1.74, 9.34, 29.69], [1.76, 5.97, 29.79], [0.16, 11.03, 30.46], [0.2, 4.26, 30.56], [3.14, 9.66, 52.98], [0.54, 11.7, 52.63], [2.73, 9.68, 50.42], [0.98, 11.69, 50.08], [0.09, 9.67, 47.35], [2.67, 11.67, 47.01], [0.53, 9.65, 44.77], [2.22, 11.69, 44.43], [3.25, 9.68, 41.74], [0.63, 11.71, 41.4], [2.8, 9.69, 39.16], [1.08, 11.69, 38.81], [0.15, 9.68, 36.08], [2.7, 11.68, 35.78], [0.59, 9.65, 33.53], [2.27, 11.73, 33.18], [3.17, 5.62, 52.98], [0.58, 7.66, 52.63], [2.76, 5.64, 50.42], [1.02, 7.65, 50.08], [0.12, 5.63, 47.35], [2.7, 7.63, 47.01], [0.57, 5.61, 44.77], [2.26, 7.65, 44.43], [3.29, 5.63, 41.74], [0.67, 7.67, 41.4], [2.84, 5.65, 39.16], [1.11, 7.65, 38.81], [0.18, 5.64, 36.1], [2.75, 7.64, 35.75], [0.62, 5.64, 33.56], [2.37, 7.65, 33.17], [3.21, 1.58, 52.98], [0.62, 3.62, 52.63], [2.8, 1.6, 50.42], [1.06, 3.61, 50.08], [0.16, 1.59, 47.35], [2.74, 3.59, 47.01], [0.61, 1.57, 44.77], [2.29, 3.61, 44.43], [3.33, 1.59, 41.74], [0.71, 3.63, 41.4], [2.88, 1.61, 39.16], [1.15, 3.61, 38.81], [0.2, 1.59, 36.11], [2.78, 3.6, 35.81], [0.6, 1.58, 33.55], [2.34, 3.58, 33.21]], "relaxed_positions_A": [[2.31, 10.37, 7.5], [2.38, 4.96, 7.65], [3.85, 12.05, 8.35], [3.94, 3.3, 8.49], [0.33, 7.64, 8.55], [2.53, 1.57, 9.49], [1.75, 9.35, 9.58], [1.75, 6.02, 9.7], [0.17, 11.0, 10.4], [0.22, 4.33, 10.58], [4.12, 7.92, 12.48], [4.18, 1.18, 12.77], [2.62, 6.2, 13.33], [2.61, 2.86, 13.55], [1.81, 10.65, 13.59], [4.01, 4.59, 14.55], [0.4, 8.92, 14.6], [0.52, 0.13, 14.82], [1.97, 7.25, 15.38], [2.02, 1.86, 15.67], [2.17, 10.26, 17.47], [2.23, 4.88, 17.76], [3.68, 11.99, 18.32], [3.8, 3.2, 18.54], [0.18, 7.53, 18.58], [2.39, 1.47, 19.55], [1.59, 9.26, 19.59], [1.58, 5.93, 19.81], [0.02, 10.94, 20.37], [0.07, 4.2, 20.66], [4.12, 7.92, 22.46], [4.18, 1.18, 22.75], [2.62, 6.2, 23.31], [2.61, 2.86, 23.53], [1.81, 10.65, 23.58], [4.01, 4.59, 24.54], [0.4, 8.92, 24.58], [0.52, 0.13, 24.8], [1.97, 7.25, 25.36], [2.02, 1.86, 25.65], [2.32, 10.31, 27.55], [2.37, 4.94, 27.7], [3.82, 12.05, 28.36], [3.92, 3.25, 28.45], [0.32, 7.61, 28.66], [2.54, 1.55, 29.54], [1.71, 9.33, 29.67], [1.74, 5.94, 29.79], [0.13, 11.02, 30.44], [0.18, 4.25, 30.56], [3.17, 9.66, 52.98], [0.57, 11.69, 52.63], [2.76, 9.67, 50.42], [1.01, 11.68, 50.08], [0.12, 9.67, 47.35], [2.7, 11.66, 47.01], [0.56, 9.64, 44.77], [2.25, 11.68, 44.43], [3.28, 9.67, 41.75], [0.66, 11.71, 41.4], [2.83, 9.69, 39.16], [1.11, 11.69, 38.81], [0.15, 9.68, 36.1], [2.71, 11.68, 35.78], [0.59, 9.66, 33.52], [2.29, 11.73, 33.21], [3.2, 5.62, 52.98], [0.61, 7.65, 52.63], [2.79, 5.63, 50.42], [1.05, 7.64, 50.08], [0.15, 5.62, 47.35], [2.73, 7.62, 47.01], [0.6, 5.6, 44.77], [2.29, 7.64, 44.43], [3.32, 5.63, 41.75], [0.7, 7.67, 41.4], [2.87, 5.65, 39.16], [1.14, 7.65, 38.81], [0.18, 5.63, 36.12], [2.75, 7.64, 35.74], [0.63, 5.63, 33.54], [2.36, 7.66, 33.19], [3.24, 1.58, 52.98], [0.65, 3.61, 52.63], [2.83, 1.59, 50.42], [1.09, 3.6, 50.08], [0.19, 1.58, 47.35], [2.77, 3.58, 47.01], [0.63, 1.56, 44.77], [2.32, 3.6, 44.43], [3.36, 1.59, 41.75], [0.74, 3.63, 41.4], [2.91, 1.61, 39.16], [1.18, 3.61, 38.81], [0.21, 1.59, 36.13], [2.79, 3.6, 35.81], [0.62, 1.58, 33.55], [2.36, 3.58, 33.24]], "largest_force_eV_per_A": 0.038}, "notes_on_the_results": {"warnings": ["The comparison with measurements had no search of the whole zone, and took every spin–orbit shift from r²SCAN, so it doesn't test how the edges of SnS are found here."]}, "run_times": ["structure search with the learned potential PET-MAD and D3 (98 atoms): 158 s on 16 vCPUs (Intel Xeon).", "r²SCAN+rVV10 potentials and edges of a bulk crystal in our DFT code, 2 runs (8 to 20 atoms): 7 to 8 s each on 16 vCPUs (AMD EPYC, Intel Xeon).", "HSE06 band edges of a bulk crystal in our DFT code, 2 runs (8 to 20 atoms): 20 to 35 s each on 16 vCPUs (AMD EPYC, Intel Xeon).", "r²SCAN+rVV10 relaxation of a slab in our DFT code, 3 runs (48 to 98 atoms): 33 to 202 s each on 16 vCPUs (AMD EPYC, Intel Xeon).", "r²SCAN+rVV10 single point of a slab in our DFT code, 3 runs (48 to 98 atoms): 13 to 181 s each on 16 vCPUs (AMD EPYC).", "HSE06 band edges of As₂Se₃, at listed points and over the zone, in our DFT code (20 atoms): 42 s on 16 vCPUs (Intel Xeon).", "HSE06 band edges of SnS, at listed points and over the zone, in our DFT code (8 atoms): 13 s on 16 vCPUs (AMD EPYC)."]}